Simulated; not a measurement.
{"reaction": "RuCp2 + HI → RuCpI + CpH", "what": "Protolysis in the gas: the I of HI takes the place of Cp on Ru, and that leaves with its H.", "abbreviations": {"CpH": "cyclopentadiene, C5H6", "Cp": "cyclopentadienyl, C5H5"}, "about": "One reaction of two uncharged molecules in the gas. The first is a precursor for atomic layer or chemical vapour deposition, a fragment of one or the product of its earlier exchanges, and the other a co-reactant, etchant, by-product or radical that it may meet. Such reactions run where doses overlap, and are only analogues of those on a surface. The reaction was listed by rule, so the same pair may react faster in another way, and its molecules may never have been made. Each is taken as a monomer, though some, such as BH3 and many of Al's, dimerise. Formulas show which atoms are joined, and no multiple bonds.", "method": {"program": "PySCF 2.15.1, in Gaussian basis sets with density fitting. Elements beyond Kr have scalar-relativistic core potentials, and lighter ones no relativity.", "search": "The learned potential OrbMol-v2 searched each molecule's shapes, conformers and spins. It sought the path from random guesses with the bonds half made, and by drawing the free molecules together, and followed each saddle down on both sides. Isomers of one complex are taken to interconvert freely.", "structures": "The lowest few forms of each molecule and the lowest path's saddles were relaxed in ωB97X-D3(BJ), in def2-TZVP with def2-SVP on C and H. So were that path's intermediates, and the reactants' complex and the deepest one where the potential binds them by over 34 kJ/mol, in one whole spin. That functional also gave the harmonic vibrations (by finite differences), the dipoles, the Mayer bond orders and the Hirshfeld charges, whose free atoms are spherical, spin-restricted Hartree–Fock ones.", "energies": "Single points on those structures in def2-TZVPD, with no counterpoise correction. ωB97M-V is the main method, and each molecule has the spin that is lowest in it. Open shells are unrestricted, and so is a singlet saddle, pair's complex or molecule with a partly filled d shell, where ωB97X-D3(BJ) finds that lower. Those states were tested for stability only in that functional, from which the others start. The d⁰ molecules of Cr, Ru and Os were tested too, unless a doubt says otherwise, but are taken as open shells only where all four functionals prefer that by 8 kJ/mol or more, since exact exchange favours it. Other singlet molecules are restricted and untested. r²SCAN has no exact exchange, and usually puts barriers too low. Spin–orbit coupling is left out, but for the levels of free O, OH and halogen atoms, which are from separate first-order PBE0 runs in our DFT code.", "thermal_terms": "Ideal gases at 1 bar, of rigid rotors with unscaled harmonic vibrations, each in one conformer. The entropy of modes under about 100 cm⁻¹ is damped by Grimme's formula. All the methods share these terms.", "rates": "Transition-state theory from the free reactants over each saddle, with Eckart's tunnelling. That is in series with their meeting, as hard spheres 5 Å across, and with the products' parting, by detailed balance with such a meeting (or for a single product, with its falling apart at kT/h). They're forward rates, in the limit of high pressure, with any complex in a steady state. An error of 10 kJ/mol changes one eightfold at 300 °C. The shared entropies' error can be tenfold too, and isn't in the spread."}, "known_errors": ["Against measurements on small molecules, ωB97M-V missed three of our five marks. Its reaction enthalpies are off by 7 kJ/mol on average (8%) in 27 cases with no transition metal, which passed, and by 20 (24%) in 14 with one, which missed. Its 16 rates of abstraction are off threefold on average, which passed. Its 12 other rates are off twentyfold, and their changes between like cases by 106%, which missed. The worst are its only two of transition metals: Ti(NMe2)4 with NH3 is ten million times too slow, for no known reason, and Fe(CO)4 with H2, which changes spin, 20,000 times too fast. Its 20 activation energies are off by 7 kJ/mol (42%), which missed. In that order CCSD(T), which lacks that Ti case, is off by 6%, 16%, elevenfold, eightfold and 21%. Four more cases have no calculated rate. Nearly all the rates are of silanes and germanes, and none is of Mo, W, Ru, Rh or Ir, nor of an exchange between centres, a silylation, an addition to an oxo or a transfer of O.", "In 47 random cases with a rate, most of them small, a separate search from other random starts gave one over ten times higher in 1 (2%), by 300,000 times, and over ten times lower in 2.", "DFT refines only the potential's lowest saddle for a stage, unless that fails. "], "molecules": {"RuCp2": {"spin": "singlet", "reacting_bonds": ["Ru–C 2.17 Å, order 0.49; summed over that group's 5 donor atoms, 2.44"], "charges_e": ["Ru +0.30"], "dipole_D": 0.0, "symmetry_number": 10}, "HI": {"spin": "singlet", "reacting_bonds": ["H–I 1.61 Å, order 0.99"], "dipole_D": 0.51, "symmetry_number": 1}, "RuCpI": {"spin": "singlet", "reacting_bonds": ["Ru–I 2.55 Å, order 0.98"], "charges_e": ["Ru +0.28"], "dipole_D": 4.69, "symmetry_number": 1}, "CpH": {"spin": "singlet", "reacting_bonds": ["H–C 1.11 Å, order 0.92"], "dipole_D": 0.49, "symmetry_number": 2}}, "reaction_enthalpy_at_298_K_kJ_mol": {"ωB97M-V": 176.7, "PW6B95-D3(BJ)": 173.1, "PBE0-D3(BJ)": 170.2, "r²SCAN-D4": 167.0, "range": "9.7 kJ/mol, 6% of their mean size", "signs": "agree"}, "of_which_zero_point_kJ_mol": 7.7, "reaction_entropy_at_298_K_J_mol_K": 81.7, "ωB97M-V_reaction_free_energy_at_1_bar_kJ_mol": {"100 °C": 146.5, "200 °C": 139.1, "300 °C": 131.9, "400 °C": 124.9}, "paths": [{"whole_spin": "singlet", "tries": 208, "path": "The lowest found. A lower one may exist.", "stages": [{"saddle_between": "the reactants' complex and the products' complex, by descents on the potential, whose saddle is like this one", "imaginary_mode_cm-1": "347i", "enthalpy_over_the_free_reactants_at_298_K_kJ_mol": {"ωB97M-V": 125.3, "PW6B95-D3(BJ)": 115.1, "PBE0-D3(BJ)": 108.9, "r²SCAN-D4": 99.8, "range": "25.5 kJ/mol, 23% of their mean size", "signs": "agree"}, "of_which_zero_point_kJ_mol": 11.3, "entropy_at_298_K_J_mol_K": -128.2, "parting": ["Ru–C 2.19 Å, order 0.47; summed over that group's 5 donor atoms, 2.12", "H–I 2.46 Å, order 0.18"], "forming": ["Ru–I 3.69 Å, order 0.19", "H–C 1.14 Å, order 0.77"], "charge_on_the_first_reactants_atoms_e": 0.57, "structure_Å": "Ru 0.00 0.00 0.00; C 0.61 -0.78 1.95; H 0.14 -0.45 2.87; C 1.74 -0.13 1.32; H 2.23 0.76 1.71; C 2.02 -0.80 0.11; H 2.80 -0.55 -0.60; C 1.04 -1.85 -0.05; H 0.98 -2.55 -0.88; C 0.20 -1.85 1.12; H -0.63 -2.53 1.31; C -0.39 0.26 -2.14; H 0.26 -0.18 -2.90; C -0.26 1.53 -1.57; H 0.51 2.26 -1.82; C -1.41 1.80 -0.64; H -2.04 2.68 -0.87; C -2.08 0.46 -0.57; H -2.94 0.24 0.06; C -1.52 -0.41 -1.53; H -1.85 -1.42 -1.74; I -0.07 2.61 2.60; H -1.00 2.06 0.39"}], "lowest_complexes_found": [{"what": "the products' complex", "enthalpy_over_the_free_reactants_at_298_K_kJ_mol": {"ωB97M-V": 21.9, "PW6B95-D3(BJ)": 17.7, "PBE0-D3(BJ)": 7.7, "r²SCAN-D4": 4.5, "range": "17.4 kJ/mol, 134% of their mean size", "signs": "agree"}, "entropy_at_298_K_J_mol_K": -133.3, "parting": ["Ru–C 2.13 Å, order 0.55; summed over that group's 5 donor atoms, 2.38", "H–I 2.69 Å, order 0.00"], "forming": ["Ru–I 2.70 Å, order 0.78", "H–C 1.09 Å, order 0.95"], "charge_on_the_first_reactants_atoms_e": 0.27}]}], "rates": {"°C": [100, 200, 300, 400], "log10_rate_constant_cm3_per_molecule_and_s": {"ωB97M-V": [-30.8, -26.9, -24.4, -22.7], "PW6B95-D3(BJ)": [-29.7, -25.8, -23.5, -21.9], "PBE0-D3(BJ)": [-29.2, -25.2, -23.0, -21.4], "r²SCAN-D4": [-28.7, -24.3, -22.1, -20.7], "range": [2.1, 2.6, 2.3, 2.0]}, "ωB97M-V_log10_chance_per_collision": [-21.2, -17.4, -14.9, -13.2], "ωB97M-V_limited_at_300_°C_by": "a saddle", "ωB97M-V_tunnelling_factor_at_the_highest_saddle": [1.0, 1.0, 1.0, 1.0]}, "run_times": ["search over shapes, conformers and spins, with the learned potential OrbMol-v2, 4 runs (2 to 21 atoms): 7 to 160 s each on 4 vCPUs (AMD EPYC, Intel Xeon).", "ωB97X-D3(BJ) relaxations and vibrations, and single points in four functionals, in PySCF, 2 runs (12 to 21 atoms): 1,575 to 1,878 s each on 8 vCPUs (AMD EPYC).", "ωB97X-D3(BJ) relaxations and vibrations, and single points in four functionals, in PySCF, 2 runs (2 to 11 atoms): 11 to 154 s each on 4 vCPUs (AMD EPYC).", "search for a reaction's path, with the learned potential OrbMol-v2, 2 runs (23 atoms): 938 to 1,332 s each on 16 vCPUs (AMD EPYC).", "ωB97X-D3(BJ) saddle search and vibrations, and single points in four functionals, in PySCF (23 atoms): 3,040 s on 8 vCPUs (AMD EPYC).", "ωB97X-D3(BJ) relaxation of a complex, its vibrations, and single points in four functionals, in PySCF (23 atoms): 3,102 s on 8 vCPUs (AMD EPYC)."]}